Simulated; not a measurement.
{"material": "P4₂/mnm SnO₂(101) on P6₃/mmc WS₂(0001)", "family": "junctions of semiconductors and insulators", "design": {"substrate": "WS2", "film": "SnO2", "fit": 1}, "method": "One abrupt interface between two stoichiometric slabs in vacuum, at 0 K, with the film strained to the substrate. Indices are on the axes of each space group's standard setting. Each crystal was relaxed beforehand in r²SCAN+rVV10 in VASP. The learned potential PET-MAD ranked its faces and endings, and with D3 chose the arrangement, and but for magnetic metals and some other magnets set the film's thinning and inner displacements and each slab's far face, which DFT holds as they are. r²SCAN+rVV10 in our DFT code (PAW, 480 eV, dipole correction) relaxed up to 6 Å on each side of the interface, and the same atoms of each slab alone, for up to three pairs of endings. The values are those of the pair with the highest work of separation less the cost of its two cuts, which is the potential's less what the bare slabs gain in DFT. Band edges are those of the unstrained bulk crystals in HSE06, plus any spin–orbit shift from r²SCAN in VASP, lined up by the atoms' potentials in each slab's middle, and followed to the interface along any field there.", "check_against_measurements": {"summary": "The valence offsets were compared with published measurements on 103 pairs, whatever face was measured, and the conduction offsets on 40, many of them derived from measured gaps. They were 0.91 and 0.93 eV off (root mean square). Half of the valence offsets were within 0.38 eV, but 19 missed by over 1 eV, and the worst by 3.9 eV. Sorted afterwards, those with a face that is said to be made neutral by a partly filled plane, or with a warning of a field, did no better than predicting no change, and those with a gap of over 6 eV were about 1.2 eV off. The work and the dipole are unchecked. About a fifth of the library was added after this comparison: most of its magnets, ordered alloys and semimetals, every crystal of over 24 atoms, and those with Pr, Nd or a noble gas.", "properties": {"valence offset": {"bar": "missed, with a mean error in a change of 0.92 eV, against a bar of 0.35 and 1.76 for predicting no change", "least_change_taken_as_resolved": "0.95 eV"}, "conduction offset": {"bar": "missed, with a mean error in a change of 0.70 eV, against a bar of 0.35 and 1.42 for predicting no change", "least_change_taken_as_resolved": "0.95 eV"}}}, "warnings": ["Nothing tests how far the two crystals would react in time, or whether this interface could be grown. Other faces, endings or oxygen contents can give very different values."], "caution": "Some of these results are doubtful; see the notes after them.", "substrate": {"formula": "WS2", "space_group": "P6_3/mmc", "lattice_lengths_A": [3.167, 3.167, 12.419], "face": "(0001)", "cells_in_the_ending": 1, "outer_planes_before_relaxing": "S, W at 1.6 Å", "on_the_relaxed_bare_face": "each element's outermost atom lies at a depth of 0.0 Å for S and 1.6 Å for W", "hse06_gap_eV": 1.5, "r2scan_rvv10_gap_without_spin_orbit_coupling_eV": 1.11, "spin_orbit_coupling_included": true, "bare_ionisation_energy_eV": 5.45, "bare_electron_affinity_eV": 3.95}, "film": {"formula": "SnO2", "space_group": "P4_2/mnm", "lattice_lengths_A": [4.752, 4.752, 3.205], "face": "(101)", "cells_in_the_ending": 1, "outer_planes_before_relaxing": "O₂, Sn₂ at 0.8 Å, O₂ at 1.6 Å, O₂ at 2.7 Å", "on_the_relaxed_bare_face": "each element's outermost atom lies at a depth of 0.0 Å for O and 0.9 Å for Sn", "note": "The lattice lengths are the unstrained crystal's, and the bare levels the strained film's.", "hse06_gap_eV": 2.85, "r2scan_rvv10_gap_without_spin_orbit_coupling_eV": 1.75, "spin_orbit_coupling_included": true, "bare_ionisation_energy_eV": 8.69, "bare_electron_affinity_eV": 5.84}, "fit": "2 cells of SnO₂(101) on 6 of WS₂(0001), with [10-1] along [1-100], in 52.1 Å² and 156 atoms; the film is strained by +0.0% and −4.3% in the plane and +1.7% along its normal", "values": {"valence_offset_eV": -2.73, "conduction_offset_eV": -1.38, "work_of_separation_J_per_m2": 0.43, "shortest_distance_across_A": 2.86, "interface_dipole_eV": 0.51, "alignment": "staggered (type II), with the lower conduction edge in SnO₂ and the higher valence edge in WS₂"}, "standard_errors": {"valence_offset_eV": 0.2, "conduction_offset_eV": 0.2, "interface_dipole_eV": 0.2}, "definitions": {"valence_offset_eV": "The film's valence edge less the substrate's.", "conduction_offset_eV": "The film's conduction edge less the substrate's.", "work_of_separation_J_per_m2": "The energy to part the interface into two relaxed slabs, with the film still strained.", "shortest_distance_across_A": "The shortest distance between an atom of the substrate and one of the film.", "interface_dipole_eV": "How far joining raises the film's levels against the substrate's, from where a common vacuum level puts them.", "standard_errors": "Rough allowances for tied endings, a field in a slab, charge in r²SCAN's bands or a semimetal's gap on the k-mesh. They aren't statistical, and leave out the method's own error."}, "search": ["the learned potential PET-MAD, with D3's dispersion, relaxed 32 placings, and has a work of separation of 0.47 J/m² for this one", "WS₂ ends, before relaxing and in one cell of its face, in S, W at 1.6 Å", "SnO₂ ends, before relaxing and in one cell of its face, in O₂, Sn₂ at 0.8 Å, O₂ at 1.6 Å, O₂ at 2.7 Å"], "other_endings": [], "bonding": "shortest distance across 2.86 Å (O–S, the film's atom first); contacts within 1.17 times their covalent radii and 0.7 Å of both atoms' shortest: none", "structure": {"cell_A": [[0.0, 5.486, 0.0], [-9.502, 0.0, 0.0], [0.0, 0.0, 56.0]], "symbols": "S W S S W S S W S S W S S W S S W S S W S S W S S W S S W S S W S S W S S W S S W S S W S S W S S W S S W S S W S S W S S W S S W S S W S S W S O O Sn Sn O O O O Sn Sn O O O O Sn Sn O O O O Sn Sn O O O O Sn Sn O O O O Sn Sn O O O O Sn Sn O O O O Sn Sn O O O O Sn Sn O O O O Sn Sn O O O O Sn Sn O O O O Sn Sn O O O O Sn Sn O O O O Sn Sn O O", "substrate_atoms": 72, "positions_from_the_learned_potential_A": [[-4.75, 0.91, 6.98], [-6.34, 1.83, 8.54], [-4.75, 0.91, 10.11], [-6.33, 1.83, 13.16], [-4.75, 0.91, 14.72], [-6.33, 1.83, 16.28], [-4.75, 0.91, 19.37], [-6.33, 1.83, 20.93], [-4.75, 0.91, 22.49], [-6.34, 0.01, 25.51], [-4.75, 4.57, 27.05], [-6.32, 0.01, 28.62], [-6.33, 3.66, 6.98], [-7.92, 4.57, 8.54], [-6.33, 3.66, 10.11], [-7.92, 4.57, 13.16], [-6.33, 3.66, 14.72], [-7.92, 4.57, 16.28], [-6.33, 3.66, 19.37], [-7.92, 4.57, 20.93], [-6.33, 3.66, 22.49], [-7.91, 2.75, 25.51], [-6.33, 1.83, 27.07], [-7.93, 2.75, 28.61], [-1.58, 0.91, 6.98], [-3.17, 1.83, 8.54], [-1.58, 0.91, 10.11], [-3.17, 1.83, 13.16], [-1.58, 0.91, 14.72], [-3.17, 1.83, 16.28], [-1.58, 0.91, 19.37], [-3.17, 1.83, 20.93], [-1.58, 0.91, 22.49], [-3.17, 5.48, 25.49], [-1.58, 4.56, 27.05], [-3.17, 5.48, 28.6], [-3.17, 3.66, 6.98], [-4.75, 4.57, 8.54], [-3.17, 3.66, 10.11], [-4.75, 4.57, 13.16], [-3.17, 3.66, 14.72], [-4.75, 4.57, 16.28], [-3.17, 3.66, 19.37], [-4.75, 4.57, 20.93], [-3.17, 3.66, 22.49], [-4.75, 2.74, 25.5], [-3.16, 1.82, 27.05], [-4.74, 2.75, 28.63], [-7.92, 0.91, 6.98], [-0.0, 1.83, 8.54], [-7.92, 0.91, 10.11], [-0.0, 1.83, 13.16], [-7.92, 0.91, 14.72], [-0.0, 1.83, 16.28], [-7.92, 0.91, 19.37], [-0.0, 1.83, 20.93], [-7.92, 0.91, 22.49], [-9.5, 5.48, 25.5], [-7.92, 4.58, 27.07], [-0.01, 0.0, 28.63], [-9.5, 3.66, 6.98], [-1.58, 4.57, 8.54], [-9.5, 3.66, 10.11], [-1.58, 4.57, 13.16], [-0.0, 3.66, 14.72], [-1.58, 4.57, 16.28], [-0.0, 3.66, 19.37], [-1.58, 4.57, 20.93], [-0.0, 3.66, 22.49], [-1.58, 2.74, 25.49], [-0.0, 1.82, 27.05], [-1.58, 2.73, 28.6], [-5.24, 1.33, 49.02], [-4.46, 4.07, 49.02], [-3.82, 2.44, 48.14], [-5.87, 5.18, 48.14], [-6.9, 3.49, 47.44], [-7.55, 0.75, 47.44], [-5.18, 5.05, 46.23], [-4.51, 2.3, 46.23], [-3.63, 0.62, 45.5], [-6.07, 3.37, 45.5], [-6.89, 1.7, 44.68], [-7.55, 4.45, 44.68], [-5.19, 3.29, 43.6], [-4.51, 0.55, 43.6], [-3.66, 4.37, 42.8], [-6.04, 1.63, 42.8], [-6.89, 5.45, 41.99], [-7.56, 2.71, 41.99], [-5.19, 1.58, 40.9], [-4.51, 4.32, 40.9], [-3.66, 2.66, 40.1], [-6.04, 5.4, 40.1], [-6.89, 3.74, 39.29], [-7.56, 0.99, 39.29], [-5.19, 5.35, 38.2], [-4.51, 2.61, 38.2], [-3.66, 0.94, 37.4], [-6.04, 3.68, 37.4], [-6.89, 2.02, 36.59], [-7.56, 4.76, 36.59], [-5.18, 3.61, 35.5], [-4.51, 0.87, 35.5], [-3.68, 4.68, 34.71], [-6.01, 1.94, 34.71], [-6.9, 0.27, 33.96], [-7.55, 3.01, 33.97], [-5.18, 1.81, 32.74], [-4.52, 4.56, 32.75], [-3.52, 2.86, 32.06], [-6.19, 0.11, 32.06], [-6.86, 3.97, 31.17], [-7.6, 1.23, 31.17], [-0.49, 1.33, 49.02], [-9.21, 4.07, 49.02], [-8.57, 2.44, 48.14], [-1.12, 5.18, 48.14], [-2.15, 3.49, 47.44], [-2.8, 0.75, 47.44], [-0.43, 5.05, 46.23], [-9.26, 2.3, 46.23], [-8.38, 0.62, 45.5], [-1.31, 3.37, 45.5], [-2.14, 1.7, 44.68], [-2.8, 4.45, 44.68], [-0.44, 3.29, 43.6], [-9.26, 0.55, 43.6], [-8.41, 4.37, 42.8], [-1.28, 1.63, 42.8], [-2.13, 5.45, 41.99], [-2.81, 2.71, 41.99], [-0.44, 1.58, 40.9], [-9.26, 4.32, 40.9], [-8.41, 2.66, 40.1], [-1.28, 5.4, 40.1], [-2.13, 3.74, 39.29], [-2.81, 0.99, 39.29], [-0.44, 5.35, 38.2], [-9.26, 2.61, 38.2], [-8.41, 0.94, 37.4], [-1.28, 3.68, 37.4], [-2.13, 2.02, 36.59], [-2.81, 4.76, 36.59], [-0.44, 3.61, 35.5], [-9.26, 0.87, 35.5], [-8.44, 4.68, 34.71], [-1.26, 1.94, 34.71], [-2.14, 0.27, 33.96], [-2.8, 3.01, 33.95], [-0.42, 1.82, 32.75], [-9.27, 4.55, 32.75], [-8.25, 2.85, 32.07], [-1.43, 0.12, 32.06], [-2.12, 4.0, 31.17], [-2.81, 1.26, 31.17]], "relaxed_positions_A": [[-4.75, 0.91, 6.98], [-6.34, 1.83, 8.54], [-4.75, 0.91, 10.11], [-6.33, 1.83, 13.16], [-4.75, 0.91, 14.72], [-6.33, 1.83, 16.28], [-4.75, 0.91, 19.37], [-6.33, 1.83, 20.93], [-4.75, 0.91, 22.49], [-6.34, 0.01, 25.59], [-4.75, 4.57, 27.13], [-6.32, 0.01, 28.7], [-6.33, 3.66, 6.98], [-7.92, 4.57, 8.54], [-6.33, 3.66, 10.11], [-7.92, 4.57, 13.16], [-6.33, 3.66, 14.72], [-7.92, 4.57, 16.28], [-6.33, 3.66, 19.37], [-7.92, 4.57, 20.93], [-6.33, 3.66, 22.49], [-7.91, 2.75, 25.59], [-6.33, 1.84, 27.16], [-7.94, 2.75, 28.69], [-1.58, 0.91, 6.98], [-3.17, 1.83, 8.54], [-1.58, 0.91, 10.11], [-3.17, 1.83, 13.16], [-1.58, 0.91, 14.72], [-3.17, 1.83, 16.28], [-1.58, 0.91, 19.37], [-3.17, 1.83, 20.93], [-1.58, 0.91, 22.49], [-3.17, 5.48, 25.56], [-1.59, 4.56, 27.13], [-3.17, 5.48, 28.68], [-3.17, 3.66, 6.98], [-4.75, 4.57, 8.54], [-3.17, 3.66, 10.11], [-4.75, 4.57, 13.16], [-3.17, 3.66, 14.72], [-4.75, 4.57, 16.28], [-3.17, 3.66, 19.37], [-4.75, 4.57, 20.93], [-3.17, 3.66, 22.49], [-4.76, 2.74, 25.58], [-3.16, 1.82, 27.13], [-4.73, 2.75, 28.72], [-7.92, 0.91, 6.98], [-0.0, 1.83, 8.54], [-7.92, 0.91, 10.11], [0.0, 1.83, 13.16], [-7.92, 0.91, 14.72], [0.0, 1.83, 16.28], [-7.92, 0.91, 19.37], [0.0, 1.83, 20.93], [-7.92, 0.91, 22.49], [-9.49, 5.48, 25.58], [-7.92, 4.58, 27.16], [-0.02, 0.0, 28.71], [-9.5, 3.66, 6.98], [-1.58, 4.57, 8.54], [-9.5, 3.66, 10.11], [-1.58, 4.57, 13.16], [0.0, 3.66, 14.72], [-1.58, 4.57, 16.28], [0.0, 3.66, 19.37], [-1.58, 4.57, 20.93], [0.0, 3.66, 22.49], [-1.58, 2.74, 25.56], [-0.0, 1.83, 27.13], [-1.58, 2.74, 28.68], [-5.24, 1.32, 49.04], [-4.46, 4.07, 49.04], [-3.82, 2.43, 48.16], [-5.87, 5.17, 48.16], [-6.9, 3.49, 47.46], [-7.55, 0.74, 47.46], [-5.18, 5.04, 46.25], [-4.51, 2.3, 46.25], [-3.63, 0.62, 45.52], [-6.06, 3.36, 45.52], [-6.89, 1.7, 44.7], [-7.55, 4.44, 44.7], [-5.19, 3.29, 43.62], [-4.51, 0.54, 43.63], [-3.66, 4.37, 42.82], [-6.04, 1.62, 42.82], [-6.89, 5.44, 42.01], [-7.56, 2.7, 42.01], [-5.19, 1.57, 40.92], [-4.51, 4.31, 40.92], [-3.66, 2.65, 40.12], [-6.04, 5.39, 40.12], [-6.89, 3.73, 39.31], [-7.56, 0.99, 39.31], [-5.19, 5.34, 38.22], [-4.51, 2.6, 38.22], [-3.66, 0.94, 37.42], [-6.04, 3.68, 37.42], [-6.89, 2.01, 36.61], [-7.56, 4.76, 36.61], [-5.18, 3.61, 35.53], [-4.51, 0.86, 35.53], [-3.68, 4.68, 34.72], [-6.01, 1.94, 34.72], [-6.89, 0.26, 33.98], [-7.55, 3.0, 33.98], [-5.18, 1.82, 32.78], [-4.52, 4.57, 32.78], [-3.53, 2.88, 32.07], [-6.18, 0.12, 32.08], [-6.83, 3.96, 31.23], [-7.62, 1.22, 31.22], [-0.49, 1.32, 49.04], [-9.21, 4.07, 49.04], [-8.57, 2.43, 48.16], [-1.12, 5.17, 48.16], [-2.15, 3.49, 47.46], [-2.8, 0.74, 47.46], [-0.43, 5.04, 46.25], [-9.26, 2.3, 46.25], [-8.38, 0.62, 45.52], [-1.31, 3.36, 45.52], [-2.14, 1.7, 44.7], [-2.8, 4.44, 44.7], [-0.44, 3.29, 43.62], [-9.26, 0.54, 43.63], [-8.41, 4.37, 42.82], [-1.28, 1.62, 42.82], [-2.13, 5.44, 42.01], [-2.81, 2.7, 42.01], [-0.44, 1.57, 40.92], [-9.26, 4.31, 40.92], [-8.41, 2.65, 40.12], [-1.28, 5.39, 40.12], [-2.13, 3.73, 39.31], [-2.81, 0.99, 39.31], [-0.44, 5.34, 38.22], [-9.26, 2.6, 38.22], [-8.41, 0.94, 37.42], [-1.28, 3.68, 37.42], [-2.13, 2.01, 36.61], [-2.81, 4.76, 36.61], [-0.43, 3.61, 35.53], [-9.27, 0.86, 35.53], [-8.44, 4.68, 34.72], [-1.26, 1.94, 34.72], [-2.14, 0.26, 33.98], [-2.81, 3.0, 33.98], [-0.42, 1.82, 32.78], [-9.27, 4.56, 32.78], [-8.26, 2.86, 32.08], [-1.42, 0.13, 32.08], [-2.11, 4.0, 31.22], [-2.83, 1.26, 31.23]], "largest_force_eV_per_A": 0.039}, "notes_on_the_results": {"warnings": ["In r²SCAN's narrower gaps the two crystals' bands overlap, so charge that passes between them may make the offsets too small.", "The joined cell has rearranged, moving an atom of W in WS₂ by 1.8 Å, and another search could end elsewhere.", "Alone, the slab of WS₂ has rearranged, moving an atom of S by 1.8 Å, much as in the joined cell. Its bare levels are that slab's, and the work is measured against it."]}, "run_times": ["structure search with the learned potential PET-MAD and D3 (156 atoms): 320 s on 16 vCPUs (AMD EPYC).", "r²SCAN+rVV10 potentials and edges of a bulk crystal in our DFT code, 2 runs (6 atoms): 6 to 7 s each on 16 vCPUs (AMD EPYC, Intel Xeon).", "HSE06 band edges of a bulk crystal in our DFT code, 2 runs (6 atoms): 5 to 10 s each on 16 vCPUs (AMD EPYC).", "r²SCAN+rVV10 relaxation of a slab in our DFT code, 3 runs (72 to 156 atoms): 44 to 372 s each on 16 vCPUs (AMD EPYC, Intel Xeon).", "r²SCAN+rVV10 single point of a slab in our DFT code, 3 runs (72 to 156 atoms): 48 to 170 s each on 16 vCPUs (AMD EPYC, Intel Xeon)."]}